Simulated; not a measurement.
{"series": "Single impacts of Ar at 50 eV on bare faces of the class: metal, along the normal, aimed at a point 0.1 Å from the middle of the widest gap between the top atoms", "what_changes": "the material or face, and with it the cell", "about": "These values are gathered from the members' own records, and the series may have further members that aren't given here. A pair of members is compared in the methods that have both. The methods disagree on it if two put it in opposite orders, each by more than any stated margin, and it's otherwise too close to tell if one is within that margin. Signs are counted likewise. A percentage is null where the mean size is within the margin. Agreement between methods doesn't show that they're right.", "quantities": [{"quantity": "the share of its energy that the projectile takes away, in %", "methods_and_checks": ["Each value is from one trajectory of a neutral atom into a slab at rest, by Born–Oppenheimer dynamics in VASP in the functional that is named. In r²SCAN this method passed our check against measured scattering and trapping of noble gases on Pt and W, which doesn't test damage or sputtering. The periodic cells are small, which can change what leaves and the damage. Such cells were tested against much larger ones with Ar, on a learned potential. Where either cell lost an atom off its top, both lost as many in about 70%. The counts of broken bonds differed by 28% of their mean. Bonds are judged by distance."], "members": [{"member": "bare Cu(111)", "note": "In r²SCAN: The Ar is reflected, and keeps 2.97 eV (5.9% of its energy). Nothing else leaves within 411 fs. No bond is left broken or new.", "r²SCAN": 5.9}, {"member": "bare Mo(110)", "note": "In r²SCAN: The Ar is reflected, and keeps 3.00 eV (6.0% of its energy). Nothing else leaves within 550 fs. Once relaxed, atoms of the slab that have moved by over 1 Å: 1 Mo (it began level with the host's top). The furthest move is 5.10 Å. Bonds between its remaining atoms that are broken: 9 Mo–Mo. New ones: 3 Mo–Mo (2.39 to 2.75 Å). Its own record lists a doubt.", "r²SCAN": 6.0}, {"member": "bare Ru(0001)", "note": "In r²SCAN: The Ar is reflected, and keeps 5.07 eV (10.1% of its energy). Nothing else leaves within 700 fs. No bond is left broken or new.", "r²SCAN": 10.1}, {"member": "bare W(110)", "note": "In r²SCAN: The Ar is reflected, and keeps 9.25 eV (18.5% of its energy). Nothing else leaves within 633 fs. No bond is left broken or new.", "r²SCAN": 18.5}]}, {"quantity": "the projectile's greatest depth beneath the host's highest atom, in Å", "methods_and_checks": ["Each value is from one trajectory of a neutral atom into a slab at rest, by Born–Oppenheimer dynamics in VASP in the functional that is named. In r²SCAN this method passed our check against measured scattering and trapping of noble gases on Pt and W, which doesn't test damage or sputtering."], "members": [{"member": "bare Cu(111)", "r²SCAN": 1.82}, {"member": "bare Mo(110)", "note": "Its own record lists a doubt.", "r²SCAN": 0.93}, {"member": "bare Ru(0001)", "r²SCAN": 0.72}, {"member": "bare W(110)", "r²SCAN": 0.86}]}, {"quantity": "the greatest kinetic energy of any of the slab's atoms, in eV", "methods_and_checks": ["Each value is from one trajectory of a neutral atom into a slab at rest, by Born–Oppenheimer dynamics in VASP in the functional that is named. In r²SCAN this method passed our check against measured scattering and trapping of noble gases on Pt and W, which doesn't test damage or sputtering."], "members": [{"member": "bare Cu(111)", "r²SCAN": 7.8}, {"member": "bare Mo(110)", "note": "Its own record lists a doubt.", "r²SCAN": 19.11}, {"member": "bare Ru(0001)", "r²SCAN": 13.59}, {"member": "bare W(110)", "r²SCAN": 13.71}]}, {"quantity": "the potential energy at the step with the greatest force on the projectile, in eV", "methods_and_checks": ["Single points in VASP on structures from one r²SCAN trajectory for each member, counted from the slab at rest and the projectile far away. All the methods share those structures, and what an impact leaves is partly chance, so their agreement doesn't make a jump between members a trend. No such energy has been checked against a measurement."], "members": [{"member": "bare Cu(111)", "r²SCAN": 18.22, "r²SCAN+rVV10": 17.99, "PBEsol": 17.27, "RPBE": 19.61}, {"member": "bare Mo(110)", "note": "Its own record lists a doubt.", "r²SCAN": 28.39, "r²SCAN+rVV10": 28.13, "PBEsol": 26.75, "RPBE": 29.39}, {"member": "bare Ru(0001)", "r²SCAN": 25.1, "r²SCAN+rVV10": 24.81, "PBEsol": 23.89, "RPBE": 26.75}, {"member": "bare W(110)", "r²SCAN": 32.6, "r²SCAN+rVV10": 32.32, "PBEsol": 30.95, "RPBE": 33.81}], "agreement": {"margin": 0.2, "all methods": {"on_each_member's_sign": {"agree": 4, "disagree": 0}, "on_each_pair's_order": {"agree": 6, "disagree": 0}}, "r²SCAN+rVV10 against r²SCAN": {"on_each_member's_sign": {"agree": 4, "disagree": 0}, "on_each_pair's_order": {"agree": 6, "disagree": 0}, "mean_difference": -0.265, "mean_absolute_difference_as_percent_of_the_mean_size": 1.0, "mean_absolute_difference_in_changes_between_members_as_percent_of_their_mean_size": 0.4}, "PBEsol against r²SCAN": {"on_each_member's_sign": {"agree": 4, "disagree": 0}, "on_each_pair's_order": {"agree": 6, "disagree": 0}, "mean_difference": -1.36, "mean_absolute_difference_as_percent_of_the_mean_size": 5.2, "mean_absolute_difference_in_changes_between_members_as_percent_of_their_mean_size": 5.4}, "RPBE against r²SCAN": {"on_each_member's_sign": {"agree": 4, "disagree": 0}, "on_each_pair's_order": {"agree": 6, "disagree": 0}, "mean_difference": 1.31, "mean_absolute_difference_as_percent_of_the_mean_size": 5.0, "mean_absolute_difference_in_changes_between_members_as_percent_of_their_mean_size": 4.6}}}]}